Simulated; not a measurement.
{"step": "cyclo[CH(SiCl3)CHCHCHCH]* → cyclo[CH(SiCl2)CHCHCHCH]* + Cl*", "face": "C54-TiSi₂(111)", "method": "r²SCAN+rVV10 single points in two plane-wave PAW programs, our DFT code and VASP 6.6.1 (at 600 eV, mostly on its GW or hard potentials, with real-space projectors and from a rough start in RPBE), on a saddle and the minima on its two sides, as rev-vdW-DF2 made them from a learned potential's path. They share the slab of 72 atoms, the k-mesh and the smearing. Both values are without spin, so that they can be compared. rev-vdW-DF2 found no moment at the saddle, though r²SCAN may have a lower, magnetic state. The minima needn't be the lowest states of the reactants and products, and a star marks what is adsorbed. This tests the programs, and says nothing of the functional's own error.", "bonded": {"before": "no bond to the slab", "top": "Cl to 1 Ti; Si to 1 Si", "after": "Cl to 1 Si and 1 Ti; Si to 1 Si"}, "top_above_the_minimum_before_it_eV": {"our DFT code": 0.998, "VASP": 1.009, "difference": "0.011 eV, 1.1% of their mean size"}, "top_above_the_minimum_after_it_eV": {"our DFT code": 1.074, "VASP": 1.08, "difference": "0.006 eV, 0.6% of their mean size"}, "run_times": ["r²SCAN+rVV10 single point on a slab in our DFT code, with a search for lower electronic states, 3 runs (86 atoms): 166 to 203 s each on 16 vCPUs (AMD EPYC)."]}